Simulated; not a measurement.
{"material": "I4₁/a NbO₂(101) on Fm-3m NaH(100)", "family": "junctions of semiconductors and insulators", "design": {"substrate": "NaH", "film": "NbO2", "fit": 1}, "method": "One abrupt interface between two stoichiometric slabs in vacuum, at 0 K, with the film strained to the substrate. Indices are on the axes of each space group's standard setting. Each crystal was relaxed beforehand in r²SCAN+rVV10 in VASP. The learned potential PET-MAD ranked its faces and endings, and with D3 chose the arrangement, and but for magnetic metals and some other magnets set the film's thinning and inner displacements and each slab's far face, which DFT holds as they are. r²SCAN+rVV10 in our DFT code (PAW, 480 eV, dipole correction) relaxed up to 6 Å on each side of the interface, and the same atoms of each slab alone, for up to three pairs of endings. The values are those of the pair with the highest work of separation less the cost of its two cuts, which is the potential's less what the bare slabs gain in DFT. Band edges are those of the unstrained bulk crystals in HSE06, plus any spin–orbit shift from r²SCAN in VASP, lined up by the atoms' potentials in each slab's middle, and followed to the interface along any field there.", "check_against_measurements": {"summary": "The valence offsets were compared with published measurements on 103 pairs, whatever face was measured, and the conduction offsets on 40, many of them derived from measured gaps. They were 0.91 and 0.93 eV off (root mean square). Half of the valence offsets were within 0.38 eV, but 19 missed by over 1 eV, and the worst by 3.9 eV. Sorted afterwards, those with a face that is said to be made neutral by a partly filled plane, or with a warning of a field, did no better than predicting no change, and those with a gap of over 6 eV were about 1.2 eV off. The work and the dipole are unchecked. About a fifth of the library was added after this comparison: most of its magnets, ordered alloys and semimetals, every crystal of over 24 atoms, and those with Pr, Nd or a noble gas.", "properties": {"valence offset": {"bar": "missed, with a mean error in a change of 0.92 eV, against a bar of 0.35 and 1.76 for predicting no change", "least_change_taken_as_resolved": "0.95 eV"}, "conduction offset": {"bar": "missed, with a mean error in a change of 0.70 eV, against a bar of 0.35 and 1.42 for predicting no change", "least_change_taken_as_resolved": "0.95 eV"}}}, "known_limit": "Our DFT code often warns that a k-mesh, which is shifted off Γ, lacks the crystal's symmetry. For 107 bulk crystals with that warning, the HSE06 gaps were within 0.1 eV of VASP's. Its effect on the slabs is untested.", "warnings": ["Only those faces of NbO₂ that have small cells were tried, so it may have one of lower energy.", "Nothing tests how far the two crystals would react in time, or whether this interface could be grown. Other faces, endings or oxygen contents can give very different values."], "caution": "Some of these results are doubtful; see the notes after them.", "substrate": {"formula": "NaH", "space_group": "Fm-3m", "lattice_lengths_A": [4.759, 4.759, 4.759], "face": "(100)", "cells_in_the_ending": 1, "outer_planes_before_relaxing": "NaH, NaH at 2.4 Å", "on_the_relaxed_bare_face": "each element's outermost atom lies at a depth of 0.0 Å for H and 0.0 Å for Na", "hse06_gap_eV": 4.9, "r2scan_rvv10_gap_without_spin_orbit_coupling_eV": 4.4, "spin_orbit_coupling_included": false, "bare_ionisation_energy_eV": 5.01, "bare_electron_affinity_eV": 0.11}, "film": {"formula": "NbO2", "space_group": "I4_1/a", "lattice_lengths_A": [13.685, 13.685, 5.986], "face": "(101)", "cells_in_the_ending": 1, "outer_planes_before_relaxing": "O₂, Nb₂O₄ at 0.8 Å, Nb₂ at 1.0 Å, O₄ at 1.5 Å (the cut goes through a plane of O₃, and leaves it partly filled, with O₂)", "on_the_relaxed_bare_face": "each element's outermost atom lies at a depth of 0.0 Å for O and 1.1 Å for Nb", "note": "The lattice lengths are the unstrained crystal's, and the bare levels the strained film's.", "hse06_gap_eV": 1.52, "r2scan_rvv10_gap_without_spin_orbit_coupling_eV": 0.72, "spin_orbit_coupling_included": true, "bare_ionisation_energy_eV": 4.9, "bare_electron_affinity_eV": 3.39}, "fit": "1 cell of NbO₂(101) on 9 of NaH(100), with [11-1] along [011], in 101.9 Å² and 384 atoms; the film is strained by +4.3% and −4.4% in the plane and +0.6% along its normal", "values": {"valence_offset_eV": 2.89, "conduction_offset_eV": -0.49, "work_of_separation_J_per_m2": 0.8, "shortest_distance_across_A": 1.9, "interface_dipole_eV": 2.79, "alignment": "straddling (type I), with the lower conduction edge in NbO₂ and the higher valence edge in NbO₂"}, "standard_errors": {}, "definitions": {"valence_offset_eV": "The film's valence edge less the substrate's.", "conduction_offset_eV": "The film's conduction edge less the substrate's.", "work_of_separation_J_per_m2": "The energy to part the interface into two relaxed slabs, with the film still strained.", "shortest_distance_across_A": "The shortest distance between an atom of the substrate and one of the film.", "interface_dipole_eV": "How far joining raises the film's levels against the substrate's, from where a common vacuum level puts them."}, "search": ["the learned potential PET-MAD, with D3's dispersion, relaxed 32 placings, and has a work of separation of 1.03 J/m² for this one", "NaH ends, before relaxing and in one cell of its face, in NaH, NaH at 2.4 Å", "NbO₂ ends, before relaxing and in one cell of its face, in O₂, Nb₂O₄ at 0.8 Å, Nb₂ at 1.0 Å, O₄ at 1.5 Å (the cut goes through a plane of O₃, and leaves it partly filled, with O₂)"], "other_endings": [], "bonding": "shortest distance across 1.90 Å (Nb–H, the film's atom first); contacts within 1.17 times their covalent radii and 0.7 Å of both atoms' shortest: Nb–H 5.9 per nm² at 1.90–2.03 Å, O–Na 11.8 per nm² at 2.14–2.66 Å", "structure": {"cell_A": [[10.095, 0.0, 0.0], [0.0, 10.095, 0.0], [0.0, 0.0, 60.48]], "symbols": "Na H Na H Na H Na H Na H Na H Na H Na H Na H Na H Na H Na H Na H Na H Na H Na H Na H Na H Na H Na H Na H Na H Na H Na H Na H Na H Na H Na H Na H Na H Na H Na H Na H Na H Na H Na H Na H Na H Na H Na H Na H Na H Na H Na H Na H Na H Na H Na H Na H Na H Na H Na H Na H Na H Na H Na H Na H Na H Na H Na H Na H Na H Na H Na H Na H Na H Na H Na H Na H Na H Na H Na H O O Nb O O O O Nb Nb Nb O O O O Nb O O O O Nb Nb Nb O O O O Nb Nb Nb O O O O Nb O O O O Nb Nb Nb O O O O Nb O O O O Nb O O O O Nb Nb Nb O O O O Nb O O O O Nb Nb Nb O O O O Nb Nb Nb O O O O Nb O O O O Nb Nb Nb O O O O Nb O O O O Nb O O O O Nb Nb Nb O O O O Nb O O O O Nb Nb Nb O O O O Nb Nb Nb O O O O Nb O O O O Nb Nb Nb O O O O Nb O O O O Nb O O O O Nb Nb Nb O O O O Nb O O O O Nb Nb Nb O O O O Nb Nb Nb O O O O Nb O O O O Nb Nb Nb O O O O Nb O O O O Nb O O O O Nb Nb Nb O O O O Nb O O O O Nb Nb Nb O O O O Nb Nb Nb O O O O Nb O O O O Nb Nb Nb O O O O Nb O O", "substrate_atoms": 144, "positions_from_the_learned_potential_A": [[1.68, 1.68, 7.22], [10.09, 0.0, 7.2], [3.38, 3.37, 9.59], [1.69, 1.69, 9.59], [1.68, 1.68, 11.96], [-0.0, 3.37, 11.96], [0.0, 0.0, 14.34], [1.68, 1.68, 14.34], [1.68, 1.68, 16.72], [3.37, -0.0, 16.72], [0.0, 0.0, 19.1], [1.68, 1.68, 19.1], [1.65, 1.73, 21.38], [10.06, 0.03, 21.8], [9.42, 0.39, 24.42], [0.94, 1.62, 24.9], [1.68, 5.05, 7.22], [10.09, 3.37, 7.2], [3.38, 6.74, 9.59], [1.69, 5.05, 9.59], [1.68, 5.05, 11.96], [-0.0, 6.73, 11.96], [-0.0, 3.37, 14.34], [1.68, 5.05, 14.34], [1.68, 5.05, 16.72], [3.37, 3.37, 16.72], [-0.0, 3.37, 19.1], [1.68, 5.05, 19.1], [1.71, 5.13, 21.58], [0.05, 3.39, 21.62], [9.96, 3.2, 23.95], [2.0, 3.85, 24.76], [1.68, 8.41, 7.22], [10.09, 6.73, 7.2], [3.38, 0.01, 9.59], [1.69, 8.42, 9.59], [1.68, 8.41, 11.96], [-0.0, 10.1, 11.96], [-0.0, 6.73, 14.34], [1.68, 8.41, 14.34], [1.68, 8.41, 16.72], [3.37, 6.73, 16.72], [-0.0, 6.73, 19.1], [1.68, 8.41, 19.1], [1.71, 8.38, 21.45], [10.01, 6.74, 21.62], [0.16, 7.23, 24.09], [1.94, 8.17, 23.53], [5.05, 1.68, 7.22], [3.36, 0.0, 7.2], [6.74, 3.37, 9.59], [5.05, 1.69, 9.59], [5.05, 1.68, 11.96], [3.37, 3.37, 11.96], [3.37, -0.0, 14.34], [5.05, 1.68, 14.34], [5.05, 1.68, 16.72], [6.73, -0.0, 16.72], [3.37, -0.0, 19.1], [5.05, 1.68, 19.1], [5.05, 1.67, 21.39], [3.3, 0.1, 21.56], [2.5, 0.03, 23.96], [4.65, 9.85, 24.53], [5.05, 5.05, 7.22], [3.36, 3.37, 7.2], [6.74, 6.74, 9.59], [5.05, 5.05, 9.59], [5.05, 5.05, 11.96], [3.37, 6.73, 11.96], [3.37, 3.37, 14.34], [5.05, 5.05, 14.34], [5.05, 5.05, 16.72], [6.73, 3.37, 16.72], [3.37, 3.37, 19.1], [5.05, 5.05, 19.1], [5.1, 4.98, 21.39], [3.36, 3.33, 21.57], [3.71, 3.56, 23.79], [5.47, 4.63, 23.67], [5.05, 8.41, 7.22], [3.36, 6.73, 7.2], [6.74, 0.01, 9.59], [5.05, 8.42, 9.59], [5.05, 8.41, 11.96], [3.37, 10.1, 11.96], [3.37, 6.73, 14.34], [5.05, 8.41, 14.34], [5.05, 8.41, 16.72], [6.73, 6.73, 16.72], [3.37, 6.73, 19.1], [5.05, 8.41, 19.1], [4.98, 8.42, 21.45], [3.49, 6.67, 21.47], [3.82, 7.42, 24.56], [5.97, 7.67, 24.76], [8.42, 1.68, 7.22], [6.73, 0.0, 7.2], [0.01, 3.37, 9.59], [8.42, 1.69, 9.59], [8.41, 1.68, 11.96], [6.73, 3.37, 11.96], [6.73, -0.0, 14.34], [8.41, 1.68, 14.34], [8.41, 1.68, 16.72], [10.1, -0.0, 16.72], [6.73, -0.0, 19.1], [8.41, 1.68, 19.1], [8.32, 1.72, 21.48], [6.65, 10.02, 21.67], [6.65, 0.12, 24.08], [8.09, 1.89, 23.61], [8.42, 5.05, 7.22], [6.73, 3.37, 7.2], [0.01, 6.74, 9.59], [8.42, 5.05, 9.59], [8.41, 5.05, 11.96], [6.73, 6.73, 11.96], [6.73, 3.37, 14.34], [8.41, 5.05, 14.34], [8.41, 5.05, 16.72], [10.1, 3.37, 16.72], [6.73, 3.37, 19.1], [8.41, 5.05, 19.1], [8.47, 4.98, 21.33], [6.75, 3.37, 21.3], [6.74, 3.21, 24.71], [10.03, 5.12, 24.57], [8.42, 8.41, 7.22], [6.73, 6.73, 7.2], [0.01, 0.01, 9.59], [8.42, 8.42, 9.59], [8.41, 8.41, 11.96], [6.73, 10.1, 11.96], [6.73, 6.73, 14.34], [8.41, 8.41, 14.34], [8.41, 8.41, 16.72], [10.1, 6.73, 16.72], [6.73, 6.73, 19.1], [8.41, 8.41, 19.1], [8.4, 8.43, 21.41], [6.81, 6.73, 21.48], [6.76, 6.24, 23.57], [8.08, 8.95, 24.94], [3.87, 6.19, 53.25], [8.8, 1.07, 53.28], [9.92, 0.09, 52.03], [0.99, 5.97, 52.33], [8.91, 3.82, 52.28], [6.1, 1.05, 52.05], [3.8, 8.79, 52.02], [4.91, 5.18, 51.98], [7.64, 2.09, 52.14], [2.74, 7.29, 52.15], [3.25, 1.58, 51.58], [8.18, 6.58, 52.1], [6.25, 3.72, 51.7], [1.1, 8.68, 51.73], [9.58, 5.34, 51.46], [3.36, 4.3, 51.09], [5.75, 6.57, 50.9], [8.43, 9.27, 51.08], [0.58, 1.59, 51.02], [4.48, 0.35, 50.9], [7.51, 7.62, 50.68], [2.01, 2.94, 50.71], [7.84, 2.26, 50.18], [2.5, 7.03, 50.21], [5.99, 9.06, 50.3], [0.51, 4.34, 50.09], [6.42, 3.61, 49.7], [1.2, 8.5, 49.71], [4.07, 5.89, 49.69], [7.82, 5.02, 49.61], [9.59, 7.03, 49.86], [2.72, 9.75, 49.57], [5.1, 1.97, 49.53], [9.1, 0.79, 49.73], [7.34, 7.58, 48.75], [2.34, 2.35, 48.84], [0.07, 9.63, 48.58], [5.19, 4.67, 48.58], [5.85, 8.83, 48.38], [1.3, 3.93, 48.31], [3.71, 1.0, 48.42], [4.55, 7.43, 48.31], [2.62, 5.26, 48.21], [9.64, 2.21, 48.18], [7.62, 0.34, 48.23], [8.57, 6.17, 47.97], [1.8, 7.88, 47.76], [6.93, 3.0, 47.68], [9.92, 4.97, 47.34], [4.88, 10.07, 47.27], [8.26, 1.7, 47.02], [9.29, 7.74, 46.81], [7.07, 5.51, 46.81], [4.12, 2.6, 46.79], [2.07, 0.51, 46.76], [3.1, 6.86, 46.68], [5.43, 3.96, 46.68], [0.69, 9.27, 46.64], [1.51, 3.31, 46.33], [6.51, 8.36, 46.28], [4.37, 5.49, 46.1], [9.35, 0.49, 45.94], [7.73, 7.02, 45.65], [1.69, 5.99, 45.45], [3.91, 8.23, 45.43], [6.84, 1.03, 45.39], [8.91, 3.14, 45.39], [2.56, 2.1, 45.27], [5.48, 9.82, 45.3], [0.15, 4.52, 45.28], [6.25, 3.54, 44.94], [1.13, 8.65, 44.7], [3.97, 0.84, 44.76], [8.97, 5.97, 44.54], [4.97, 4.97, 44.17], [9.72, 9.78, 44.16], [2.54, 7.4, 44.19], [6.3, 6.36, 44.06], [8.37, 8.47, 44.07], [1.19, 1.28, 44.03], [3.42, 3.51, 44.02], [7.47, 2.49, 43.81], [5.86, 9.02, 43.53], [0.74, 4.02, 43.34], [8.68, 1.14, 43.17], [3.6, 6.18, 43.14], [4.43, 0.23, 42.82], [9.76, 5.55, 42.78], [2.01, 2.64, 42.78], [3.05, 8.98, 42.69], [0.99, 6.89, 42.66], [8.13, 4.0, 42.66], [5.9, 1.77, 42.64], [6.94, 7.81, 42.44], [0.23, 9.53, 42.2], [5.27, 4.53, 42.11], [8.3, 6.59, 41.82], [3.26, 1.59, 41.75], [6.64, 3.32, 41.5], [7.67, 9.37, 41.29], [5.45, 7.13, 41.29], [2.5, 4.23, 41.27], [0.45, 2.14, 41.25], [1.48, 8.49, 41.16], [3.81, 5.58, 41.16], [9.16, 0.8, 41.12], [9.98, 4.94, 40.81], [4.89, 9.98, 40.76], [2.75, 7.11, 40.58], [7.73, 2.11, 40.42], [6.11, 8.64, 40.13], [0.07, 7.61, 39.93], [2.29, 9.85, 39.91], [5.22, 2.65, 39.88], [7.29, 4.76, 39.87], [0.94, 3.72, 39.76], [3.86, 1.35, 39.79], [8.63, 6.14, 39.76], [4.63, 5.16, 39.42], [9.6, 0.17, 39.18], [2.35, 2.46, 39.24], [7.35, 7.59, 39.02], [3.35, 6.59, 38.65], [8.1, 1.3, 38.64], [0.92, 9.02, 38.67], [4.68, 7.98, 38.54], [6.74, 10.09, 38.55], [9.67, 2.9, 38.51], [1.8, 5.13, 38.5], [5.85, 4.11, 38.3], [4.24, 0.55, 38.01], [9.22, 5.64, 37.83], [7.06, 2.76, 37.66], [1.98, 7.8, 37.62], [2.81, 1.85, 37.3], [8.14, 7.17, 37.26], [0.39, 4.26, 37.26], [1.43, 0.51, 37.18], [9.46, 8.52, 37.15], [6.51, 5.62, 37.14], [4.28, 3.39, 37.12], [5.32, 9.43, 36.92], [8.71, 1.06, 36.68], [3.65, 6.15, 36.59], [6.68, 8.22, 36.31], [1.63, 3.21, 36.23], [5.01, 4.94, 35.98], [6.04, 0.89, 35.78], [3.82, 8.75, 35.78], [0.88, 5.85, 35.75], [8.92, 3.76, 35.73], [9.95, 0.01, 35.64], [2.19, 7.2, 35.65], [7.54, 2.42, 35.61], [8.36, 6.56, 35.29], [3.27, 1.5, 35.25], [1.13, 8.74, 35.06], [6.11, 3.73, 34.9], [4.49, 0.17, 34.61], [8.54, 9.23, 34.41], [0.66, 1.37, 34.39], [3.6, 4.27, 34.36], [5.67, 6.38, 34.35], [9.41, 5.34, 34.24], [2.24, 2.97, 34.27], [7.01, 7.77, 34.25], [3.01, 6.78, 33.9], [7.98, 1.8, 33.66], [0.73, 4.09, 33.73], [5.72, 9.21, 33.51], [1.73, 8.21, 33.13], [6.48, 2.92, 33.12], [9.4, 0.55, 33.15], [3.06, 9.6, 33.03], [5.12, 1.62, 33.03], [8.05, 4.53, 32.99], [0.18, 6.75, 32.98], [4.23, 5.73, 32.78], [2.62, 2.17, 32.5], [7.6, 7.26, 32.31], [5.44, 4.39, 32.14], [0.36, 9.43, 32.11], [1.18, 3.47, 31.78], [6.52, 8.79, 31.74], [8.86, 5.88, 31.75], [9.9, 2.13, 31.66], [7.84, 0.04, 31.63], [4.89, 7.24, 31.62], [2.66, 5.01, 31.61], [3.7, 0.96, 31.41], [7.13, 2.63, 31.22], [2.09, 7.81, 31.06], [5.04, 9.77, 30.74], [0.05, 4.87, 30.68], [3.41, 6.52, 30.44], [4.4, 2.35, 30.22], [2.38, 0.5, 30.22], [9.31, 7.43, 30.21], [7.36, 5.3, 30.13], [8.32, 1.59, 30.05], [0.57, 8.7, 30.24], [6.11, 3.84, 30.08], [6.74, 8.06, 29.83], [1.81, 3.12, 29.82], [9.71, 0.21, 29.68], [4.59, 5.15, 29.54], [2.91, 1.92, 28.63], [6.87, 0.66, 28.87], [9.2, 3.01, 28.85], [2.05, 5.9, 28.78], [4.05, 7.8, 28.8], [7.86, 6.88, 28.66], [0.7, 4.35, 28.76], [5.54, 9.14, 28.72], [1.2, 8.67, 28.41], [6.1, 3.64, 28.1], [9.37, 5.68, 28.23], [4.19, 0.48, 28.2], [9.74, 0.1, 27.71], [4.67, 5.13, 27.63], [7.55, 2.31, 27.67], [1.29, 1.18, 27.56], [3.54, 3.56, 27.34], [6.28, 6.21, 27.33], [8.66, 8.54, 27.57], [2.31, 7.5, 27.25], [0.72, 4.05, 26.8], [5.78, 9.12, 26.75], [3.65, 6.19, 26.46], [8.72, 1.13, 26.53], [9.26, 5.38, 26.25], [4.46, 0.59, 26.22], [7.22, 7.78, 26.29], [8.14, 3.91, 26.31], [5.98, 1.67, 26.23], [2.99, 8.93, 26.24], [0.88, 6.87, 26.28], [2.04, 2.59, 26.25], [3.39, 1.74, 25.05], [8.26, 6.57, 25.09]], "relaxed_positions_A": [[1.68, 1.68, 7.22], [10.09, 0.0, 7.2], [3.38, 3.37, 9.59], [1.69, 1.69, 9.59], [1.68, 1.68, 11.96], [0.0, 3.37, 11.96], [0.0, 0.0, 14.34], [1.68, 1.68, 14.34], [1.68, 1.68, 16.72], [3.37, 0.0, 16.72], [0.0, 0.0, 19.1], [1.68, 1.68, 19.1], [1.67, 1.68, 21.42], [10.08, 0.03, 21.53], [9.17, 0.69, 25.03], [0.88, 1.67, 25.1], [1.68, 5.05, 7.22], [10.09, 3.37, 7.2], [3.38, 6.74, 9.59], [1.69, 5.05, 9.59], [1.68, 5.05, 11.96], [0.0, 6.73, 11.96], [0.0, 3.37, 14.34], [1.68, 5.05, 14.34], [1.68, 5.05, 16.72], [3.37, 3.37, 16.72], [0.0, 3.37, 19.1], [1.68, 5.05, 19.1], [1.72, 5.15, 21.63], [0.07, 3.4, 21.64], [10.05, 3.26, 24.06], [2.07, 3.92, 24.99], [1.68, 8.41, 7.22], [10.09, 6.73, 7.2], [3.38, 0.01, 9.59], [1.69, 8.42, 9.59], [1.68, 8.41, 11.96], [0.0, 10.1, 11.96], [0.0, 6.73, 14.34], [1.68, 8.41, 14.34], [1.68, 8.41, 16.72], [3.37, 6.73, 16.72], [0.0, 6.73, 19.1], [1.68, 8.41, 19.1], [1.72, 8.39, 21.5], [10.02, 6.73, 21.56], [0.15, 7.28, 24.31], [1.96, 8.12, 23.6], [5.05, 1.68, 7.22], [3.36, 0.0, 7.2], [6.74, 3.37, 9.59], [5.05, 1.69, 9.59], [5.05, 1.68, 11.96], [3.37, 3.37, 11.96], [3.37, 0.0, 14.34], [5.05, 1.68, 14.34], [5.05, 1.68, 16.72], [6.73, 0.0, 16.72], [3.37, 0.0, 19.1], [5.05, 1.68, 19.1], [5.08, 1.68, 21.46], [3.34, 0.07, 21.47], [2.31, -0.06, 24.34], [4.59, 9.85, 24.66], [5.05, 5.05, 7.22], [3.36, 3.37, 7.2], [6.74, 6.74, 9.59], [5.05, 5.05, 9.59], [5.05, 5.05, 11.96], [3.37, 6.73, 11.96], [3.37, 3.37, 14.34], [5.05, 5.05, 14.34], [5.05, 5.05, 16.72], [6.73, 3.37, 16.72], [3.37, 3.37, 19.1], [5.05, 5.05, 19.1], [5.09, 4.97, 21.45], [3.35, 3.33, 21.6], [3.72, 3.53, 23.95], [5.51, 4.55, 23.67], [5.05, 8.41, 7.22], [3.36, 6.73, 7.2], [6.74, 0.01, 9.59], [5.05, 8.42, 9.59], [5.05, 8.41, 11.96], [3.37, 10.1, 11.96], [3.37, 6.73, 14.34], [5.05, 8.41, 14.34], [5.05, 8.41, 16.72], [6.73, 6.73, 16.72], [3.37, 6.73, 19.1], [5.05, 8.41, 19.1], [4.96, 8.43, 21.52], [3.47, 6.66, 21.39], [3.88, 7.53, 24.81], [5.97, 7.64, 24.95], [8.42, 1.68, 7.22], [6.73, 0.0, 7.2], [0.01, 3.37, 9.59], [8.42, 1.69, 9.59], [8.41, 1.68, 11.96], [6.73, 3.37, 11.96], [6.73, 0.0, 14.34], [8.41, 1.68, 14.34], [8.41, 1.68, 16.72], [10.1, 0.0, 16.72], [6.73, 0.0, 19.1], [8.41, 1.68, 19.1], [8.34, 1.69, 21.59], [6.66, 10.02, 21.63], [6.59, 0.07, 24.29], [8.02, 1.94, 23.73], [8.42, 5.05, 7.22], [6.73, 3.37, 7.2], [0.01, 6.74, 9.59], [8.42, 5.05, 9.59], [8.41, 5.05, 11.96], [6.73, 6.73, 11.96], [6.73, 3.37, 14.34], [8.41, 5.05, 14.34], [8.41, 5.05, 16.72], [10.1, 3.37, 16.72], [6.73, 3.37, 19.1], [8.41, 5.05, 19.1], [8.45, 4.97, 21.39], [6.76, 3.35, 21.26], [6.68, 3.26, 25.0], [10.01, 5.14, 24.72], [8.42, 8.41, 7.22], [6.73, 6.73, 7.2], [0.01, 0.01, 9.59], [8.42, 8.42, 9.59], [8.41, 8.41, 11.96], [6.73, 10.1, 11.96], [6.73, 6.73, 14.34], [8.41, 8.41, 14.34], [8.41, 8.41, 16.72], [10.1, 6.73, 16.72], [6.73, 6.73, 19.1], [8.41, 8.41, 19.1], [8.42, 8.45, 21.48], [6.8, 6.73, 21.53], [6.75, 6.23, 23.71], [8.13, 8.96, 25.11], [3.81, 6.27, 53.47], [8.75, 1.15, 53.5], [9.86, 0.17, 52.25], [0.94, 6.05, 52.55], [8.86, 3.9, 52.5], [6.05, 1.13, 52.27], [3.75, 8.87, 52.24], [4.85, 5.25, 52.2], [7.58, 2.17, 52.36], [2.69, 7.37, 52.37], [3.2, 1.66, 51.81], [8.13, 6.66, 52.32], [6.19, 3.8, 51.92], [1.05, 8.76, 51.95], [9.53, 5.42, 51.68], [3.31, 4.37, 51.31], [5.7, 6.65, 51.12], [8.38, 9.35, 51.3], [0.53, 1.67, 51.24], [4.42, 0.43, 51.12], [7.46, 7.7, 50.9], [1.96, 3.02, 50.93], [7.78, 2.34, 50.4], [2.44, 7.11, 50.43], [5.94, 9.14, 50.52], [0.45, 4.42, 50.31], [6.36, 3.69, 49.92], [1.15, 8.57, 49.93], [4.01, 5.97, 49.91], [7.77, 5.1, 49.83], [9.53, 7.11, 50.08], [2.67, 9.83, 49.79], [5.04, 2.05, 49.75], [9.04, 0.86, 49.95], [7.29, 7.65, 48.97], [2.29, 2.43, 49.06], [0.02, 9.71, 48.8], [5.14, 4.75, 48.8], [5.8, 8.91, 48.6], [1.25, 4.01, 48.53], [3.66, 1.08, 48.64], [4.49, 7.51, 48.53], [2.57, 5.33, 48.43], [9.58, 2.29, 48.4], [7.57, 0.42, 48.45], [8.52, 6.25, 48.19], [1.74, 7.96, 47.98], [6.88, 3.07, 47.9], [9.87, 5.05, 47.56], [4.82, 10.14, 47.49], [8.2, 1.78, 47.24], [9.23, 7.82, 47.03], [7.01, 5.59, 47.03], [4.07, 2.68, 47.01], [2.02, 0.59, 46.98], [3.05, 6.94, 46.9], [5.38, 4.03, 46.9], [0.63, 9.35, 46.86], [1.46, 3.39, 46.55], [6.46, 8.43, 46.5], [4.32, 5.57, 46.32], [9.3, 0.56, 46.16], [7.67, 7.1, 45.87], [1.64, 6.07, 45.67], [3.85, 8.3, 45.65], [6.79, 1.11, 45.61], [8.86, 3.22, 45.61], [2.51, 2.18, 45.5], [5.42, 9.9, 45.52], [0.1, 4.6, 45.5], [6.2, 3.61, 45.16], [1.08, 8.73, 44.92], [3.92, 0.92, 44.98], [8.91, 6.05, 44.76], [4.92, 5.04, 44.39], [9.67, 9.85, 44.38], [2.49, 7.48, 44.41], [6.25, 6.44, 44.28], [8.31, 8.55, 44.29], [1.14, 1.36, 44.25], [3.37, 3.59, 44.24], [7.42, 2.57, 44.04], [5.81, 9.1, 43.75], [0.69, 4.09, 43.56], [8.63, 1.22, 43.39], [3.54, 6.26, 43.36], [4.37, 0.31, 43.04], [9.71, 5.63, 43.0], [1.96, 2.72, 43.0], [2.99, 9.06, 42.91], [0.94, 6.97, 42.88], [8.08, 4.08, 42.88], [5.85, 1.85, 42.86], [6.89, 7.89, 42.66], [0.18, 9.61, 42.42], [5.21, 4.61, 42.33], [8.25, 6.67, 42.04], [3.2, 1.67, 41.97], [6.58, 3.4, 41.72], [7.61, 9.44, 41.52], [5.39, 7.21, 41.51], [2.45, 4.3, 41.49], [0.39, 2.21, 41.47], [1.43, 8.56, 41.38], [3.76, 5.65, 41.39], [9.11, 0.87, 41.34], [9.93, 5.01, 41.03], [4.84, 10.06, 40.98], [2.7, 7.19, 40.8], [7.68, 2.18, 40.64], [6.05, 8.72, 40.35], [0.01, 7.69, 40.15], [2.23, 9.92, 40.13], [5.17, 2.73, 40.1], [7.24, 4.84, 40.09], [0.89, 3.8, 39.98], [3.8, 1.43, 40.01], [8.57, 6.22, 39.98], [4.58, 5.24, 39.64], [9.55, 0.25, 39.4], [2.3, 2.54, 39.47], [7.29, 7.67, 39.24], [3.3, 6.66, 38.87], [8.05, 1.38, 38.86], [0.87, 9.1, 38.89], [4.63, 8.06, 38.76], [6.69, 10.17, 38.77], [9.62, 2.98, 38.73], [1.75, 5.21, 38.72], [5.8, 4.19, 38.52], [4.19, 0.63, 38.23], [9.17, 5.71, 38.05], [7.01, 2.84, 37.88], [1.92, 7.88, 37.84], [2.75, 1.93, 37.52], [8.09, 7.25, 37.48], [0.33, 4.34, 37.49], [1.37, 0.59, 37.4], [9.41, 8.59, 37.37], [6.46, 5.7, 37.36], [4.23, 3.47, 37.35], [5.27, 9.51, 37.14], [8.65, 1.13, 36.9], [3.59, 6.23, 36.81], [6.63, 8.29, 36.53], [1.58, 3.29, 36.45], [4.96, 5.02, 36.21], [5.99, 0.97, 36.0], [3.77, 8.83, 36.0], [0.83, 5.92, 35.97], [8.87, 3.83, 35.95], [9.9, 0.09, 35.86], [2.13, 7.28, 35.87], [7.49, 2.49, 35.83], [8.31, 6.63, 35.52], [3.22, 1.58, 35.47], [1.07, 8.81, 35.29], [6.06, 3.81, 35.12], [4.43, 0.24, 34.83], [8.49, 9.31, 34.63], [0.61, 1.45, 34.61], [3.55, 4.35, 34.58], [5.61, 6.46, 34.58], [9.36, 5.42, 34.46], [2.18, 3.05, 34.49], [6.95, 7.84, 34.47], [2.96, 6.86, 34.12], [7.93, 1.87, 33.88], [0.67, 4.16, 33.95], [5.67, 9.29, 33.73], [1.68, 8.29, 33.35], [6.43, 3.0, 33.34], [9.34, 0.63, 33.37], [3.01, 9.68, 33.25], [5.07, 1.7, 33.25], [7.99, 4.6, 33.21], [0.13, 6.83, 33.2], [4.18, 5.81, 33.0], [2.57, 2.25, 32.72], [7.54, 7.34, 32.53], [5.39, 4.46, 32.36], [0.3, 9.5, 32.33], [1.13, 3.55, 32.0], [6.47, 8.87, 31.96], [8.81, 5.96, 31.97], [9.85, 2.21, 31.88], [7.79, 0.12, 31.85], [4.84, 7.32, 31.84], [2.61, 5.09, 31.83], [3.65, 1.03, 31.63], [7.07, 2.75, 31.46], [2.0, 7.86, 31.31], [4.99, 9.83, 30.94], [-0.01, 4.9, 30.88], [3.34, 6.63, 30.66], [4.38, 2.42, 30.44], [2.33, 0.54, 30.45], [9.27, 7.51, 30.42], [7.29, 5.37, 30.32], [8.23, 1.7, 30.33], [0.47, 8.82, 30.42], [6.05, 3.94, 30.28], [6.74, 8.14, 30.0], [1.76, 3.15, 30.0], [9.68, 0.42, 29.84], [4.52, 5.19, 29.8], [2.92, 1.95, 28.83], [6.85, 0.73, 29.13], [9.16, 3.06, 29.06], [2.05, 5.9, 28.92], [4.07, 7.82, 28.98], [7.85, 6.91, 28.85], [0.65, 4.38, 29.0], [5.5, 9.2, 28.94], [1.37, 8.58, 28.7], [6.05, 3.73, 28.25], [9.35, 5.71, 28.42], [4.18, 0.51, 28.41], [10.0, -0.16, 28.02], [4.62, 5.17, 27.89], [7.53, 2.33, 27.95], [1.35, 1.13, 27.7], [3.52, 3.61, 27.54], [6.21, 6.28, 27.57], [8.72, 8.46, 27.71], [2.31, 7.46, 27.41], [0.72, 4.05, 27.05], [5.8, 9.13, 26.99], [3.66, 6.21, 26.61], [8.7, 1.05, 27.08], [9.26, 5.39, 26.45], [4.41, 0.59, 26.42], [7.24, 7.76, 26.47], [8.19, 3.9, 26.46], [5.93, 1.63, 26.34], [2.98, 8.96, 26.43], [0.84, 6.86, 26.44], [2.05, 2.61, 26.45], [3.33, 1.72, 25.2], [8.23, 6.54, 25.25]], "largest_force_eV_per_A": 0.065}, "notes_on_the_results": {"warnings": ["Alone, the slab of NbO₂ has states deep in its gap, as a face that isn't fully reconstructed does. Its bare levels, the dipole and the work may therefore be far from a real surface's, and so may the line-up where the crystals hardly bond.", "The joined cell has next to no gap in r²SCAN, so the offsets depend on how the states there are filled.", "The joined cell has rearranged, moving an atom of H in NaH by 2.1 Å, and another search could end elsewhere.", "The crystals have begun to react or mix, and the values include that. These atoms have lost at least half of their shortest bonds to their own crystal, and are bonded to the other: 2 H of NaH (from Na to Nb) and 1 Na of NaH (from H to O)."]}, "run_times": ["structure search with the learned potential PET-MAD and D3 (384 atoms): 1,684 s on 16 vCPUs (AMD EPYC).", "r²SCAN+rVV10 potentials and edges of a bulk crystal in our DFT code, 2 runs (2 to 48 atoms): 5 to 22 s each on 16 vCPUs (AMD EPYC).", "HSE06 band edges of a bulk crystal in our DFT code (2 atoms): 4 s on 16 vCPUs (AMD EPYC).", "HSE06 band edges of a bulk crystal in our DFT code (48 atoms): 22 s on 60 vCPUs (AMD EPYC).", "r²SCAN+rVV10 relaxation of a slab in our DFT code (384 atoms): 9,569 s on 16 vCPUs (Intel Xeon).", "r²SCAN+rVV10 relaxation of a slab in our DFT code, 4 runs (144 to 384 atoms): 78 to 3,959 s each on 16 vCPUs (AMD EPYC, Intel Xeon).", "r²SCAN+rVV10 single point of a slab in our DFT code, 3 runs (144 to 384 atoms): 32 to 377 s each on 16 vCPUs (AMD EPYC)."]}